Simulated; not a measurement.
{"formula": "K3Al2Bi3", "space_group": "Cmcm", "property": "band gap", "method": {"name": "HSE06, without phonons or spin–orbit coupling, but for the values that name the coupling", "program": "dft", "known_error": "In our tests on 56 compounds of Tl, Pb or Bi, HSE06 without spin–orbit coupling missed the measured gap by 0.5 eV on average, and was usually too wide."}, "notes": ["The change that spin–orbit coupling makes to the gap is from HSE06 made self-consistent with it.", "In our tests on 16 gaps under 4 eV, HSE06 with the coupling was 0.2 eV narrower than measured on average, and it can be 1 eV narrower in an ionic crystal.", "Coordinates of k are in the reciprocal axes of the conventional cell.", "The remaining notes are on the crystal's structure and ground state.", "The ground state's two gaps alone don't show whether spin–orbit coupling has inverted the bands."], "caution": "Some of these results are doubtful; see the notes after them.", "values": {"band_gap_eV": 0.8, "gap_type": "direct", "valence_top_at": "zone-boundary point k = (1, 0, 0)", "conduction_bottom_at": "zone-boundary point k = (1, 0, 0)", "least_direct_gap_eV": 0.8, "band_gap_with_spin_orbit_eV": 0.53, "gap_type_with_spin_orbit": "indirect", "least_direct_gap_with_spin_orbit_eV": 0.77}, "structure": {"cell": {"a": 21.192, "b": 7.866, "c": 6.866}, "sites": [["K", "4c", 0, 0.1468, 0.25], ["K", "8g", 0.1774, 0.8221, 0.25], ["Al", "8e", 0.4177, 0, 0], ["Bi", "4c", 0, 0.6974, 0.25], ["Bi", "8g", 0.1532, 0.3071, 0.25]], "relaxed_in": "r²SCAN+rVV10", "starting_structure": "a guess, made by putting other elements into another crystal's structure, and relaxing or resizing it with learned potentials"}, "ground_state": {"method": "r²SCAN+rVV10", "program": "dft", "energy_above_hull_meV_per_atom": 0, "band_gap_eV": 0.58, "band_gap_with_spin_orbit_eV": 0.39, "magnetic_order": "none"}, "notes_on_the_results": {"notes": ["In so narrow a gap the coupling may have inverted the bands, which this calculation doesn't check.", "The remaining notes are on the crystal's structure and ground state.", "The crystal's relaxation began in space group P2_1/m with 16 atoms in the primitive cell, and ended within 0.03 Å of the higher symmetry of space group Cmcm.", "Learned potentials relaxed some other structures of this formula and put them higher, and DFT didn't calculate them, so one may still be lower."]}, "run_times": {"this_property": ["HSE06 single point with band energies, 2 runs (16 atoms): 24 s (18 k-points, bands at 8 k-points) and 25 s (24 k-points, bands at 5 k-points) on 32 vCPUs (AMD EPYC).", "HSE06 single point with band energies (16 atoms, 12 k-points, bands at 7 k-points): 16 s on 16 vCPUs (AMD EPYC).", "HSE06+SOC single point with band energies (16 atoms, 18 k-points, bands at 1 k-point): 83 s on 32 vCPUs (AMD EPYC).", "Together these used 75 vCPU-minutes."]}}